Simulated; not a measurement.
{"material": "C2/m Ta₂Te₃(20-1) on P-31m SrSb₂O₆(10-12)", "family": "metals on semiconductors and insulators", "design": {"substrate": "SrSb2O6", "film": "Ta2Te3", "fit": 1}, "method": "One abrupt interface between two stoichiometric slabs in vacuum, at 0 K, with the film strained to the substrate. Indices are on the axes of each space group's standard setting. Each crystal was relaxed beforehand in r²SCAN+rVV10 in VASP. The learned potential PET-MAD ranked its faces and endings, and with D3 chose the arrangement, and but for magnetic metals and some other magnets set the film's thinning and inner displacements and each slab's far face, which DFT holds as they are. r²SCAN+rVV10 in our DFT code (PAW, 480 eV, dipole correction) relaxed up to 6 Å on each side of the interface, and the same atoms of each slab alone, for up to three pairs of endings. The values are those of the pair with the highest work of separation less the cost of its two cuts, which is the potential's less what the bare slabs gain in DFT. Band edges are those of the unstrained bulk crystals in HSE06, plus any spin–orbit shift from r²SCAN in VASP, lined up by the atoms' potentials in each slab's middle, and followed to the interface along any field there.", "check_against_measurements": {"summary": "The barriers were compared with published measurements on 249 pairs, whatever face was measured and with a pair's two barriers related by its measured gap, and were 0.45 eV off for electrons and 0.53 for holes (root mean square), with the largest misses on wide gaps. Their differences between two substrates under one metal beat predicting none, though for electrons only narrowly without the gaps of over 5 eV, but those between two metals on one substrate didn't: they were 0.44 eV off against 0.38, though 70% of those measured at 0.2 eV or more had the right sign. The works were compared with those of 62 pairs, mostly from liquid drops on ceramics or glass and then raised by 28% (the median by which the solid metals' calculated surface energies exceed their liquids' measured surface tensions), and were 0.76 J/m² too high on average, most of all on nitrides, SiC and diamond, and their differences were worse than predicting none (1.04 against 0.54 J/m²). The dipole is unchecked. Where two metals' barriers were calculated to differ by 0.65 eV or more, the measured difference was typically a third of that, so a ranking of metals is the calculation's, and may not hold in real contacts. The 25 electron barriers that were calculated at 0.6 eV or less, with 1.5 eV or more for holes, were 0.5 eV too low on average. About a fifth of the library was added after this comparison: most of its magnets, ordered alloys and semimetals, every crystal of over 24 atoms, and those with Pr, Nd or a noble gas. Eleven electron barriers with those metals, seven of them Cr's, were then 0.77 eV off, or 0.43 without Cr on BN, which was 2.2 eV too low. Three more were stopped unfinished.", "properties": {"electron barrier": {"bar": "missed, with an error in a change of substrate of 0.63 eV, against a bar of 0.40 and 1.31 for predicting no change", "least_change_taken_as_resolved": "0.65 eV"}, "hole barrier": {"bar": "missed, with an error in a change of substrate of 0.80 eV, against a bar of 0.40 and 1.71 for predicting no change", "least_change_taken_as_resolved": "0.8 eV"}}, "failed": {"a barrier's change between two metals on one substrate": "an error of 0.44 eV, against a bar of 0.40 and 0.38 for predicting no change", "work of separation": "an error in a change of 1.04 J/m², against a bar of 0.45 and 0.54 for predicting no change"}}, "known_limit": "Against measurements of liquid metals on crystals with a gap, this method's works of separation did worse than predicting no change. They are those of ideal, clean faces, and can be many times the measured ones, above all on diamond, SiC and nitrides.", "warnings": ["Nothing tests how far the two crystals would react in time, or whether this interface could be grown. Other faces, endings or oxygen contents can give very different values."], "substrate": {"formula": "SrSb2O6", "space_group": "P-31m", "lattice_lengths_A": [5.286, 5.286, 5.347], "face": "(10-12)", "cells_in_the_ending": 1, "outer_planes_before_relaxing": "SbO, O at 0.5 Å, SrO₂ at 1.0 Å, SbO at 1.6 Å", "on_the_relaxed_bare_face": "each element's outermost atom lies at a depth of 0.0 Å for O, 0.7 Å for Sb and 1.1 Å for Sr", "hse06_gap_eV": 4.86, "r2scan_rvv10_gap_without_spin_orbit_coupling_eV": 3.7, "spin_orbit_coupling_included": true, "bare_ionisation_energy_eV": 8.8, "bare_electron_affinity_eV": 3.95}, "film": {"formula": "Ta2Te3", "space_group": "C2/m", "lattice_lengths_A": [14.65, 3.519, 12.299], "face": "(20-1)", "cells_in_the_ending": 1, "outer_planes_before_relaxing": "Te, Te₂ at 0.8 Å, Ta at 1.9 Å, Ta at 2.3 Å", "on_the_relaxed_bare_face": "each element's outermost atom lies at a depth of 0.0 Å for Te and 1.9 Å for Ta", "note": "The lattice lengths are the unstrained crystal's, and the bare levels the strained film's.", "bare_work_function_eV": 4.85}, "fit": "3 cells of Ta₂Te₃(20-1) on 2 of SrSb₂O₆(10-12), with [010] along [1-210], in 112.1 Å² and 204 atoms; the film is strained by +3.2% and +0.1% in the plane and −1.0% along its normal", "values": {"electron_barrier_eV": 1.53, "hole_barrier_eV": 3.32, "work_of_separation_J_per_m2": 0.33, "shortest_distance_across_A": 3.14, "interface_dipole_eV": -0.63}, "standard_errors": {}, "definitions": {"electron_barrier_eV": "The substrate's conduction edge less the Fermi level.", "hole_barrier_eV": "The Fermi level less the substrate's valence edge.", "work_of_separation_J_per_m2": "The energy to part the interface into two relaxed slabs, with the film still strained.", "shortest_distance_across_A": "The shortest distance between an atom of the substrate and one of the film.", "interface_dipole_eV": "How far joining raises the film's levels against the substrate's, from where a common vacuum level puts them."}, "search": ["the learned potential PET-MAD, with D3's dispersion, relaxed 32 placings, and has a work of separation of 0.39 J/m² for this one", "SrSb₂O₆ ends, before relaxing and in one cell of its face, in SbO, O at 0.5 Å, SrO₂ at 1.0 Å, SbO at 1.6 Å", "Ta₂Te₃ ends, before relaxing and in one cell of its face, in Te, Te₂ at 0.8 Å, Ta at 1.9 Å, Ta at 2.3 Å"], "other_endings": [], "bonding": "shortest distance across 3.14 Å (Te–O, the film's atom first); contacts within 1.17 times their covalent radii and 0.7 Å of both atoms' shortest: Te–Sr 2.7 per nm² at 3.29–3.60 Å", "structure": {"cell_A": [[-10.572, 0.0, 0.0], [-5.286, -10.603, 0.0], [0.0, 0.0, 46.08]], "symbols": "O Sb O O Sr O O Sb O O Sb O O Sr O O Sb O O Sb O O Sr O O Sb O O Sb O O Sr O O Sb O O Sb O O Sr O O Sb O O Sb O O Sr O O Sb O O Sb O O Sr O O Sb O O Sb O O Sr O O Sb O O Sb O O Sr O O Sb O O Sb O O Sr O O Sb O O Sb O O Sr O O Sb O O Sb O O Sr O O Sb O O Sb O O Sr O O Sb O O Sb O O Sr O O Sb O O Sb O O Sr O O Sb O O Sb O O Sr O O Sb O Te Te Te Ta Ta Ta Ta Te Te Te Te Te Te Ta Ta Ta Ta Te Te Te Te Te Te Ta Ta Ta Ta Te Te Te Te Te Te Ta Ta Ta Ta Te Te Te Te Te Te Ta Ta Ta Ta Te Te Te Te Te Te Ta Ta Ta Ta Te Te Te", "substrate_atoms": 144, "positions_from_the_learned_potential_A": [[-7.39, -0.89, 6.95], [-7.66, -2.71, 7.62], [-8.55, -4.19, 6.94], [-9.56, -9.66, 7.75], [-7.97, -6.31, 8.07], [-6.09, -3.41, 8.28], [-6.96, -8.7, 8.32], [-7.96, -10.44, 8.59], [-8.58, -1.74, 9.06], [-9.97, -7.18, 9.21], [-10.58, -9.11, 9.35], [-6.3, -0.2, 9.65], [-6.96, -5.78, 10.18], [-10.59, -2.44, 10.31], [-8.93, -9.81, 10.25], [-9.57, -4.8, 10.72], [-5.29, -6.5, 11.01], [-5.95, -8.37, 11.12], [-7.28, -3.31, 11.62], [-7.94, -5.18, 11.81], [-8.94, -6.9, 12.07], [-9.58, -1.81, 12.48], [-7.93, -9.16, 12.57], [-6.28, -5.91, 12.65], [-6.93, -0.84, 13.05], [-7.93, -2.54, 13.34], [-8.58, -4.42, 13.52], [-9.92, -9.95, 13.92], [-10.57, -1.23, 14.11], [-6.28, -2.93, 14.39], [-6.93, -8.46, 14.79], [-10.57, -5.21, 14.88], [-8.93, -1.96, 14.96], [-9.58, -7.49, 15.36], [-5.29, -9.19, 15.65], [-5.94, -0.47, 15.83], [-7.28, -6.0, 16.23], [-7.93, -7.88, 16.41], [-8.93, -9.58, 16.7], [-9.58, -4.51, 17.1], [-7.93, -1.26, 17.18], [-6.28, -8.61, 17.27], [-6.93, -3.54, 17.67], [-7.93, -5.24, 17.95], [-8.58, -7.12, 18.14], [-9.92, -2.05, 18.54], [-10.57, -3.92, 18.72], [-6.28, -5.63, 19.01], [-6.93, -0.56, 19.41], [-10.57, -7.91, 19.49], [-8.94, -4.67, 19.57], [-9.57, -10.17, 20.0], [-5.28, -1.29, 20.25], [-5.94, -3.16, 20.44], [-7.25, -8.7, 20.93], [-7.92, -10.57, 21.05], [-8.93, -1.66, 21.33], [-9.56, -7.26, 21.81], [-7.95, -4.02, 21.75], [-6.28, -0.71, 21.86], [-6.9, -6.26, 22.41], [-7.9, -7.96, 22.69], [-8.5, -9.88, 22.84], [-9.95, -4.73, 23.05], [-10.52, -6.64, 23.47], [-6.24, -8.35, 23.75], [-7.17, -3.1, 23.81], [-5.22, -0.15, 23.9], [-8.9, -7.4, 24.3], [-9.82, -2.25, 24.92], [-5.59, -3.78, 24.47], [-5.82, -5.61, 25.13], [-2.1, -0.89, 6.95], [-2.37, -2.71, 7.62], [-3.27, -4.19, 6.94], [-14.85, -9.66, 7.75], [-13.26, -6.31, 8.07], [-11.37, -3.41, 8.28], [-12.25, -8.7, 8.32], [-13.25, -10.44, 8.59], [-3.29, -1.74, 9.06], [-4.68, -7.18, 9.21], [-5.29, -9.11, 9.35], [-1.02, -0.2, 9.65], [-12.25, -5.78, 10.18], [-5.3, -2.44, 10.31], [-14.22, -9.81, 10.25], [-4.28, -4.8, 10.72], [-10.58, -6.5, 11.01], [-11.24, -8.37, 11.12], [-1.99, -3.31, 11.62], [-2.65, -5.18, 11.81], [-3.65, -6.9, 12.07], [-4.29, -1.81, 12.48], [-13.22, -9.16, 12.57], [-11.57, -5.91, 12.65], [-1.65, -0.84, 13.05], [-2.64, -2.54, 13.34], [-3.29, -4.42, 13.52], [-15.21, -9.95, 13.92], [-5.29, -1.23, 14.11], [-11.57, -2.93, 14.39], [-12.22, -8.46, 14.79], [-5.29, -5.21, 14.88], [-3.64, -1.96, 14.96], [-4.29, -7.49, 15.36], [-10.57, -9.19, 15.65], [-0.65, -0.47, 15.83], [-12.56, -6.0, 16.23], [-13.22, -7.88, 16.41], [-14.21, -9.58, 16.7], [-4.29, -4.51, 17.1], [-2.64, -1.26, 17.18], [-11.57, -8.61, 17.27], [-12.22, -3.54, 17.67], [-2.64, -5.24, 17.95], [-13.87, -7.12, 18.14], [-4.64, -2.05, 18.54], [-5.29, -3.92, 18.72], [-11.57, -5.63, 19.01], [-1.65, -0.56, 19.41], [-5.29, -7.91, 19.49], [-3.64, -4.65, 19.58], [-14.86, -10.17, 20.0], [-10.56, -1.29, 20.25], [-11.22, -3.16, 20.45], [-12.54, -8.7, 20.94], [-13.21, -10.56, 21.04], [-3.66, -1.66, 21.36], [-4.27, -7.26, 21.81], [-2.61, -4.0, 21.8], [-0.98, -0.71, 21.88], [-12.19, -6.26, 22.44], [-13.19, -7.96, 22.71], [-13.81, -9.88, 22.84], [-4.65, -4.73, 23.02], [-5.24, -6.63, 23.45], [-11.53, -8.37, 23.76], [-1.89, -3.21, 23.98], [-10.53, -0.11, 23.99], [-14.21, -7.39, 24.32], [-4.62, -2.29, 25.01], [-10.81, -3.79, 24.56], [-11.01, -5.66, 25.18], [-3.47, -6.75, 39.14], [-1.72, -3.4, 38.4], [-12.28, -10.47, 38.29], [-12.28, -7.78, 37.24], [-3.47, -5.11, 36.86], [-7.0, -2.11, 36.52], [-14.05, -10.03, 36.17], [-14.04, -7.36, 35.13], [-12.29, -3.82, 34.98], [-7.0, -0.43, 34.27], [-12.28, -6.36, 31.86], [-7.01, -2.99, 31.13], [-14.07, -10.07, 31.0], [-14.05, -7.35, 29.98], [-12.34, -4.73, 29.62], [-8.76, -1.7, 29.24], [-12.31, -9.57, 28.93], [-12.29, -6.94, 27.83], [-3.47, -3.42, 27.72], [-8.73, -0.03, 27.0], [-10.52, -6.75, 39.14], [-8.76, -3.4, 38.4], [-8.76, -10.47, 38.29], [-8.76, -7.78, 37.24], [-10.52, -5.11, 36.86], [-3.48, -2.11, 36.52], [-10.52, -10.03, 36.17], [-10.52, -7.36, 35.13], [-8.76, -3.82, 34.98], [-3.47, -0.43, 34.27], [-8.76, -6.36, 31.86], [-3.48, -2.98, 31.16], [-10.52, -10.04, 31.0], [-10.51, -7.33, 29.94], [-8.74, -4.74, 29.58], [-5.23, -1.72, 29.28], [-8.74, -9.57, 28.92], [-8.76, -6.94, 27.79], [-10.56, -3.45, 27.75], [-5.24, -0.01, 27.1], [-7.0, -6.75, 39.14], [-5.24, -3.4, 38.4], [-5.23, -10.47, 38.29], [-5.24, -7.78, 37.24], [-7.0, -5.11, 36.86], [-10.53, -2.11, 36.52], [-7.0, -10.03, 36.17], [-7.0, -7.36, 35.13], [-5.24, -3.82, 34.98], [-10.52, -0.43, 34.27], [-5.24, -6.36, 31.86], [-10.53, -2.99, 31.12], [-6.98, -10.05, 30.99], [-7.0, -7.34, 29.95], [-5.22, -4.72, 29.59], [-1.74, -1.7, 29.25], [-5.24, -9.61, 28.86], [-5.23, -6.96, 27.84], [-6.99, -3.4, 27.7], [-1.74, -0.05, 26.99]], "relaxed_positions_A": [[-7.39, -0.89, 6.95], [-7.66, -2.71, 7.62], [-8.55, -4.19, 6.94], [-9.56, -9.66, 7.75], [-7.97, -6.31, 8.07], [-6.09, -3.41, 8.28], [-6.96, -8.7, 8.32], [-7.96, -10.44, 8.59], [-8.58, -1.74, 9.06], [-9.97, -7.18, 9.21], [-10.58, -9.11, 9.35], [-6.3, -0.2, 9.65], [-6.96, -5.78, 10.18], [-10.59, -2.44, 10.31], [-8.93, -9.81, 10.25], [-9.57, -4.8, 10.72], [-5.29, -6.5, 11.01], [-5.95, -8.37, 11.12], [-7.28, -3.31, 11.62], [-7.94, -5.18, 11.81], [-8.94, -6.9, 12.07], [-9.58, -1.81, 12.48], [-7.93, -9.16, 12.57], [-6.28, -5.91, 12.65], [-6.93, -0.84, 13.05], [-7.93, -2.54, 13.34], [-8.58, -4.42, 13.52], [-9.92, -9.95, 13.92], [-10.57, -1.23, 14.11], [-6.28, -2.93, 14.39], [-6.93, -8.46, 14.79], [-10.57, -5.21, 14.88], [-8.93, -1.96, 14.96], [-9.58, -7.49, 15.36], [-5.29, -9.19, 15.65], [-5.94, -0.47, 15.83], [-7.28, -6.0, 16.23], [-7.93, -7.88, 16.41], [-8.93, -9.58, 16.7], [-9.58, -4.51, 17.1], [-7.93, -1.26, 17.18], [-6.28, -8.61, 17.27], [-6.93, -3.54, 17.67], [-7.93, -5.24, 17.95], [-8.58, -7.12, 18.14], [-9.92, -2.05, 18.54], [-10.57, -3.92, 18.72], [-6.28, -5.63, 19.01], [-6.93, -0.56, 19.41], [-10.57, -7.91, 19.49], [-8.94, -4.67, 19.56], [-9.57, -10.18, 19.99], [-5.28, -1.29, 20.25], [-5.94, -3.16, 20.43], [-7.26, -8.71, 20.92], [-7.92, -10.57, 21.04], [-8.93, -1.66, 21.32], [-9.56, -7.26, 21.8], [-7.95, -4.02, 21.75], [-6.28, -0.7, 21.85], [-6.9, -6.27, 22.38], [-7.9, -7.96, 22.68], [-8.51, -9.88, 22.83], [-9.94, -4.75, 23.04], [-10.52, -6.65, 23.46], [-6.24, -8.35, 23.73], [-7.1, -3.06, 23.76], [-5.23, -0.18, 23.91], [-8.91, -7.42, 24.29], [-9.82, -2.27, 24.9], [-5.55, -3.78, 24.44], [-5.82, -5.61, 25.09], [-2.1, -0.89, 6.95], [-2.37, -2.71, 7.62], [-3.27, -4.19, 6.94], [-14.85, -9.66, 7.75], [-13.26, -6.31, 8.07], [-11.37, -3.41, 8.28], [-12.25, -8.7, 8.32], [-13.25, -10.44, 8.59], [-3.29, -1.74, 9.06], [-4.68, -7.18, 9.21], [-5.29, -9.11, 9.35], [-1.02, -0.2, 9.65], [-12.25, -5.78, 10.18], [-5.3, -2.44, 10.31], [-14.22, -9.81, 10.25], [-4.28, -4.8, 10.72], [-10.58, -6.5, 11.01], [-11.24, -8.37, 11.12], [-1.99, -3.31, 11.62], [-2.65, -5.18, 11.81], [-3.65, -6.9, 12.07], [-4.29, -1.81, 12.48], [-13.22, -9.16, 12.57], [-11.57, -5.91, 12.65], [-1.65, -0.84, 13.05], [-2.64, -2.54, 13.34], [-3.29, -4.42, 13.52], [-15.21, -9.95, 13.92], [-5.29, -1.23, 14.11], [-11.57, -2.93, 14.39], [-12.22, -8.46, 14.79], [-5.29, -5.21, 14.88], [-3.64, -1.96, 14.96], [-4.29, -7.49, 15.36], [-10.57, -9.19, 15.65], [-0.65, -0.47, 15.83], [-12.56, -6.0, 16.23], [-13.22, -7.88, 16.41], [-14.21, -9.58, 16.7], [-4.29, -4.51, 17.1], [-2.64, -1.26, 17.18], [-11.57, -8.61, 17.27], [-12.22, -3.54, 17.67], [-2.64, -5.24, 17.95], [-13.87, -7.12, 18.14], [-4.64, -2.05, 18.54], [-5.29, -3.92, 18.72], [-11.57, -5.63, 19.01], [-1.65, -0.56, 19.41], [-5.29, -7.91, 19.49], [-3.64, -4.66, 19.57], [-14.86, -10.17, 19.98], [-10.56, -1.28, 20.25], [-11.21, -3.16, 20.44], [-12.55, -8.7, 20.93], [-13.21, -10.56, 21.04], [-3.66, -1.66, 21.35], [-4.26, -7.27, 21.79], [-2.6, -4.01, 21.79], [-0.99, -0.72, 21.87], [-12.19, -6.28, 22.42], [-13.19, -7.96, 22.7], [-13.81, -9.88, 22.83], [-4.64, -4.74, 22.99], [-5.24, -6.63, 23.43], [-11.53, -8.38, 23.74], [-1.87, -3.22, 23.93], [-10.53, -0.13, 23.98], [-14.22, -7.4, 24.29], [-4.58, -2.32, 25.02], [-10.81, -3.81, 24.55], [-11.03, -5.67, 25.16], [-3.49, -6.85, 39.16], [-1.73, -3.51, 38.42], [-12.3, -10.58, 38.31], [-12.3, -7.89, 37.27], [-3.49, -5.22, 36.88], [-7.02, -2.21, 36.54], [-14.06, -10.14, 36.2], [-14.06, -7.47, 35.15], [-12.3, -3.93, 35.0], [-7.01, -0.54, 34.3], [-12.3, -6.47, 31.89], [-7.02, -3.1, 31.19], [-14.08, -10.16, 31.13], [-14.06, -7.43, 29.96], [-12.34, -4.84, 29.66], [-8.78, -1.72, 29.34], [-12.32, -9.68, 29.06], [-12.31, -6.98, 27.84], [-3.49, -3.46, 27.81], [-8.75, -0.09, 27.11], [-10.53, -6.85, 39.16], [-8.78, -3.51, 38.42], [-8.77, -10.58, 38.31], [-8.77, -7.89, 37.27], [-10.54, -5.22, 36.88], [-3.49, -2.21, 36.54], [-10.54, -10.14, 36.2], [-10.53, -7.47, 35.15], [-8.78, -3.93, 35.0], [-3.49, -0.54, 34.3], [-8.77, -6.47, 31.89], [-3.49, -3.1, 31.21], [-10.53, -10.14, 31.12], [-10.53, -7.42, 29.94], [-8.75, -4.84, 29.64], [-5.24, -1.74, 29.38], [-8.76, -9.68, 29.03], [-8.77, -6.97, 27.82], [-10.56, -3.49, 27.83], [-5.26, -0.07, 27.19], [-7.01, -6.85, 39.16], [-5.25, -3.51, 38.42], [-5.25, -10.58, 38.31], [-5.25, -7.89, 37.27], [-7.01, -5.22, 36.88], [-10.54, -2.21, 36.54], [-7.01, -10.14, 36.2], [-7.01, -7.47, 35.15], [-5.25, -3.93, 35.0], [-10.53, -0.54, 34.3], [-5.25, -6.47, 31.89], [-10.54, -3.11, 31.18], [-7.0, -10.15, 31.11], [-7.01, -7.42, 29.95], [-5.24, -4.84, 29.65], [-1.73, -1.73, 29.35], [-5.25, -9.71, 29.01], [-5.24, -6.99, 27.85], [-7.0, -3.44, 27.8], [-1.74, -0.1, 27.1]], "largest_force_eV_per_A": 0.018}, "run_times": ["structure search with the learned potential PET-MAD and D3 (204 atoms): 444 s on 16 vCPUs (Intel Xeon).", "r²SCAN+rVV10 potentials and edges of a bulk crystal in our DFT code (9 atoms): 5 s on 16 vCPUs (AMD EPYC).", "HSE06 band edges of a bulk crystal in our DFT code (9 atoms): 9 s on 16 vCPUs (AMD EPYC).", "r²SCAN+rVV10 relaxation of a slab in our DFT code, 3 runs (60 to 204 atoms): 72 to 1,209 s each on 16 vCPUs (AMD EPYC).", "r²SCAN+rVV10 single point of a slab in our DFT code (204 atoms): 313 s on 60 vCPUs (AMD EPYC).", "r²SCAN+rVV10 single point of a slab in our DFT code, 2 runs (60 to 144 atoms): 71 to 134 s each on 16 vCPUs (AMD EPYC)."]}